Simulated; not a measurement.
{"formula": "K4Ba2GeSb4", "space_group": "Cc", "property": "orbital make-up of the electronic states", "method": {"name": "r²SCAN+rVV10, with Löwdin's projections of the states", "program": "our DFT code", "known_error": "In our tests on 61 crystals, our DFT code and VASP agreed within 0.05 eV on a centre and 1 point on a share nine times in ten, but another choice of orbitals often changes a share by 10 to 60% of itself, and typically moves a centre by 0.1 eV, or by 0.3 for an early metal's d and 0.7 for a metal's p."}, "notes": ["Our DFT code projects the states on free atoms' orbitals, made orthogonal by Löwdin's method, and our own script averages over energy, so counts and shares are approximate.", "A shell's centre is the mean energy of the middle 80% of its filled states, over all its element's atoms, and its marks are the means around their 10% and 90% points. Its count includes its share of the bonds, so a formally empty shell has one too.", "Energies are from the valence-band top, and states are counted down to −17 eV. A shell may have gaps between its marks, so its centre is a mean and needn't be a level. Weight in a distant band can pull a mark far out, and the centre too.", "The shares of the highest filled and the lowest empty state are means over any states that are degenerate with them. Those within 0.3 eV can differ, since a flatter band nearby can outweigh that state.", "The empty d shell of Ba is projected on for the shares, and not for the counts.", "The d shell of Ba is wide enough to take in part of the neighbours' states, so its weight in the filled states can be too high.", "These states are calculated without spin–orbit coupling, which would split Ba 5p and Sb 5p.", "The remaining notes are on the crystal's structure and ground state.", "With spin–orbit coupling a gap in r²SCAN+rVV10 is usually too narrow, so it needn't be nearer the real one than the gap without."], "caution": "Some of these results are doubtful; see the notes after them.", "values": {"filled_shells": {"K 3p": {"electrons_per_atom": 6.0, "centre_eV": -14.71, "lower_mark_eV": -14.9, "upper_mark_eV": -14.4}, "Ba 5p": {"electrons_per_atom": 6.0, "centre_eV": -13.55, "lower_mark_eV": -13.7, "upper_mark_eV": -13.4}, "Ge 4s": {"electrons_per_atom": 1.4, "centre_eV": -8.73, "lower_mark_eV": -10.3, "upper_mark_eV": -6.1}, "Ge 4p": {"electrons_per_atom": 2.7, "centre_eV": null, "lower_mark_eV": null, "upper_mark_eV": -2.1}, "Sb 5s": {"electrons_per_atom": 1.7, "centre_eV": -8.06, "lower_mark_eV": -9.5, "upper_mark_eV": -5.5}, "Sb 5p": {"electrons_per_atom": 4.4, "centre_eV": -1.13, "lower_mark_eV": -3.1, "upper_mark_eV": -0.3}}, "shares_within_0.3_eV_of_the_valence_band_top_percent": {"Sb 5p": 89, "Ba 5d": 4, "the rest": 6}, "shares_within_0.3_eV_of_the_conduction_band_bottom_percent": {"Sb 5p": 29, "Ge 4s": 13, "Ba 5d": 8, "Sb 5s": 5, "Ge 4p": 3, "the rest": 42}, "shares_of_the_highest_filled_state_percent": {"Sb 5p": 90, "Ba 5d": 3, "Ge 4p": 2, "the rest": 5}, "shares_of_the_lowest_empty_state_percent": {"Sb 5p": 21, "Ge 4s": 11, "Sb 5s": 9, "Ba 5d": 7, "Ge 4p": 3, "the rest": 49}}, "structure": {"cell": {"a": 11.025, "b": 18.944, "c": 8.288, "beta": 91.7}, "sites": [["K", "4a", 0, 0.0718, 0], ["K", "4a", 0.0698, 0.2396, 0.7155], ["K", "4a", 0.0837, 0.4259, 0.541], ["K", "4a", 0.2951, 0.3533, 0.0195], ["Ba", "4a", 0.0104, 0.2596, 0.2146], ["Ba", "4a", 0.2883, 0.0196, 0.7122], ["Ge", "4a", 0.2936, 0.1654, 0.3295], ["Sb", "4a", 0.0884, 0.0979, 0.4209], ["Sb", "4a", 0.2886, 0.2994, 0.4317], ["Sb", "4a", 0.292, 0.1618, 0.0016], ["Sb", "4a", 0.493, 0.0964, 0.4459]], "relaxed_in": "r²SCAN+rVV10", "starting_structure": "a guess, made by putting other elements into another crystal's structure, and relaxing or resizing it with learned potentials"}, "ground_state": {"method": "r²SCAN+rVV10", "program": "our DFT code", "energy_above_hull_meV_per_atom": 10, "magnetic_order": "none"}, "notes_on_the_results": {"notes": ["Part of Ge 4p lies far down, among the s bands, which pull its lower mark down to −8.3 eV, and can pull its centre too, which comes out at −3.66 eV, so neither is given as a value.", "The highest energy at which K 3p holds most of the states is −14.33 eV, and the next band begins 0.55 eV above that. The highest energy at which Ba 5p holds most of the states is −13.28 eV, and the next band begins 2.85 eV above that.", "The rest of the states lies in shells that aren't named, such as most elements' outer s, or in no orbital, as between the atoms. At the conduction-band bottom it is so large that the named shells are a poor description. Most metals' empty p shells aren't projected on, so their neighbours' counts and shares take in part of that weight.", "The remaining notes are on the crystal's structure and ground state.", "In r²SCAN+rVV10, a gap as narrow as this crystal's is often half the real one, or less."]}, "run_times": {"this_property": ["Our DFT code, r²SCAN+rVV10 single point with density of states, 2 runs (22 atoms, 36 k-points, 252-point k-mesh for the density of states): 6.2 to 7.7 min each on 16 vCPUs (Intel Xeon).", "Of these, the runs added for the analysis of the shells (methods run: r²SCAN+rVV10) used 2.0 vCPU-hours.", "Of these, the runs added for the analysis of the band edges (methods run: r²SCAN+rVV10) used 99 vCPU-minutes.", "A calculation may also rest on runs that weren't added for it."]}}